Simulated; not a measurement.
{"formula": "Y3Mg2Au3Sn", "space_group": "Amm2", "property": "plasma frequency and Fermi velocity", "method": {"name": "r²SCAN", "program": "The DFT code and BoltzTraP2 26.3.1", "known_error": "In our tests on 28 metals, its plasma frequencies missed the measured ones by 13% in the median and were mostly too high, most of all in the magnets Fe and FeSn, at 1.7 and 2.6 times the measured."}, "notes": ["BoltzTraP2 interpolated the bands from 443 irreducible k-points. The sums over the Fermi surface are at 300 K, without spin–orbit coupling. The plasma frequency is Drude's, unscreened. All electrons are taken to have one mean free path λ, which isn't calculated. Correlations that make electrons heavier are left out."], "values": {"plasma_frequency_eV": 3.2, "rms_fermi_velocity_1e5_m_per_s": 4.41, "resistivity_times_mean_free_path_1e-16_ohm_m2": 22.2, "lowest_plasma_frequency_eV": 2.41, "highest_plasma_frequency_eV": 4.31, "resistivity_times_mean_free_path_along_best_axis_1e-16_ohm_m2": 12.4, "resistivity_times_mean_free_path_along_worst_axis_1e-16_ohm_m2": 38.4}, "structure": {"cell": {"a": 4.218, "b": 12.82, "c": 7.551}, "sites": [["Y", "2a", 0, 0, 0], ["Y", "4d", 0, 0.2017, 0.3769], ["Mg", "4e", 0.5, 0.123, 0.7068], ["Au", "2a", 0, 0, 0.6036], ["Au", "4e", 0.5, 0.1705, 0.0738], ["Sn", "2b", 0.5, 0, 0.3347]], "relaxed_in": "r²SCAN", "starting_structure": "a guess, made by putting other elements into another crystal's structure, and relaxing or resizing it with learned potentials"}, "ground_state": {"method": "r²SCAN", "program": "dft", "energy_above_hull_meV_per_atom": 0, "magnetic_order": "none"}, "notes_on_the_results": {"notes": ["The plasma frequency is 4.31 eV along a, 2.53 along c and 2.41 along b, with a root mean square of 3.20. On their own k-mesh, these sums have 0.46 states per eV and atom at the Fermi level.", "The resistivity times λ is 12.4 × 10⁻¹⁶ Ω m² along a, 35.3 along b and 38.4 along c, with a harmonic mean of 22.2."]}, "run_times": {"this_property": ["r²SCAN single point with band energies (9 atoms, 224 k-points, bands at 72 k-points): 33 s on 4 vCPUs (AMD EPYC).", "r²SCAN single point with band energies, 4 runs (9 atoms, 224 k-points): from 15 s (bands at 180 k-points) to 28 s (bands at 320 k-points) on 16 vCPUs (AMD EPYC), summing to 92 s.", "BoltzTraP2, band interpolation and Boltzmann transport, 3 runs (9 atoms, 6 bands): from 3 s (72 irreducible k-points) to 5 s (180 irreducible k-points) on 4 vCPUs, summing to 12 s.", "Together these used 28 vCPU-minutes."]}}